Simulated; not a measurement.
{"series": "Local modes of As_Ga–O_As in zinc-blende GaAs, by charge", "what_changes": "the charge", "about": "These values are gathered from the members' own records, and the series may have further members that aren't given here. A pair of members is compared in the methods that have both. The methods disagree on it if two put it in opposite orders, each by more than any stated margin, and it's otherwise too close to tell if one is within that margin. Signs are counted likewise. A percentage is null where the mean size is within the margin. Agreement between methods doesn't show that they're right.", "quantities": [{"quantity": "the harmonic wavenumber of the highest local vibrational mode of the defect's light atoms and their neighbours, in cm⁻¹", "methods_and_checks": ["Plane-wave PAW DFT in VASP, by finite displacements, in cells of 64 to 224 sites. Each method relaxes the defect itself, on one fixed lattice. A mode counts as local only outside the host's phonon bands, so a defect with none may still vibrate faster than one whose mode lies in a gap between them. Another method's value is for the mode that is highest in r²SCAN, though it may not be that method's own highest. It's r²SCAN's value times their ratio, which may be from a smaller cell or fewer k-points. A small v is a vacancy. For modes of heavier atoms, r²SCAN passed a check against 45 measured lines in semiconductors, with none in an oxide. It found no mode for one. Its harmonic values of the rest were 2.0% off on average and 9% at worst, and its changes between defects in one host were 8% off, with the right sign in 269 of the 270 that were over 3%. HSE06 was about 2% off, and PBEsol and RPBE 3 to 4% too low."], "members": [{"member": "-1", "note": "In r²SCAN it lies 119% above the host's phonon bands. The light atom with the largest share is O (90%), which is nearest to Ga at 1.87 Å and Ga at 1.87 Å. It's sensitive to the cell's size.", "r²SCAN": 623.0, "PBEsol": 533.0, "RPBE": 523.0}, {"member": "+1", "note": "In r²SCAN it lies 48% above the host's phonon bands. The light atom with the largest share is O (92%), which is nearest to Ga at 2.00 Å and Ga at 2.00 Å.", "r²SCAN": 422.0, "HSE06": 421.0, "PBEsol": 405.0, "RPBE": 404.0}], "agreement": {"margin": 10.0, "all methods": {"on_each_member's_sign": {"agree": 2, "disagree": 0}, "on_each_pair's_order": {"agree": 1, "disagree": 0}}, "PBEsol against r²SCAN": {"on_each_member's_sign": {"agree": 2, "disagree": 0}, "on_each_pair's_order": {"agree": 1, "disagree": 0}, "mean_difference": -53.5, "mean_absolute_difference_as_percent_of_the_mean_size": 10.2, "mean_absolute_difference_in_changes_between_members_as_percent_of_their_mean_size": 36.3}, "RPBE against r²SCAN": {"on_each_member's_sign": {"agree": 2, "disagree": 0}, "on_each_pair's_order": {"agree": 1, "disagree": 0}, "mean_difference": -59.0, "mean_absolute_difference_as_percent_of_the_mean_size": 11.3, "mean_absolute_difference_in_changes_between_members_as_percent_of_their_mean_size": 40.8}}}]}